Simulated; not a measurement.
{"formula": "Mg13Ga16", "space_group": "I-43m", "property": "orbital make-up of the electronic states", "method": {"name": "r²SCAN, with Löwdin's projections of the states", "program": "our DFT code", "known_error": "In our tests on 61 crystals, our DFT code and VASP agreed within 0.05 eV on a centre and 1 point on a share nine times in ten, but another choice of orbitals often changes a share by 10 to 60% of itself, and typically moves a centre by 0.1 eV, or by 0.3 for an early metal's d and 0.7 for a metal's p."}, "notes": ["Our DFT code projects the states on free atoms' orbitals, made orthogonal by Löwdin's method, and our own script averages over energy, so counts and shares are approximate.", "A shell's centre is the mean energy of the middle 80% of its filled states, over all its element's atoms, and its marks are the means around their 10% and 90% points. Its count includes its share of the bonds, so a formally empty shell has one too.", "Energies are from the Fermi level, and states are counted down to −17 eV. A shell may have gaps between its marks, so its centre is a mean and needn't be a level. Weight in a distant band can pull a mark far out, and the centre too.", "Densities of states are of both spins, and are converged to about 5%, except beside narrow peaks and in dips. Those at the Fermi level are averaged over about 0.1 eV, so beside a steep edge they take in its tail.", "The rest of the states lies in shells that aren't named, such as most elements' outer s, or in no orbital, as between the atoms. Most metals' empty p shells aren't projected on, so their neighbours' counts and shares take in part of that weight."], "structure": {"cell": {"a": 10.307}, "sites": [["Mg", "2a", 0, 0, 0], ["Mg", "24g", 0.1431, 0.1431, 0.4443], ["Ga", "8c", 0.1616, 0.1616, 0.1616], ["Ga", "24g", 0.0906, 0.0906, 0.7207]], "relaxed_in": "r²SCAN", "starting_structure": "a guess, made by putting other elements into another crystal's structure, and relaxing or resizing it with learned potentials"}, "values": {"filled_shells": {"Ga 4s": {"electrons_per_atom": 1.4, "centre_eV": -5.99, "lower_mark_eV": -9.9, "upper_mark_eV": -1.5}, "Ga 4p": {"electrons_per_atom": 2.5, "centre_eV": -3.66, "lower_mark_eV": -8.2, "upper_mark_eV": -0.9}}, "states_at_the_fermi_level_per_eV_per_atom": 0.38, "mean_states_per_eV_per_atom_in_ranges_from_the_fermi_level": {"−1.5 to 0 eV": 0.31, "−0.3 to 0 eV": 0.28, "0 to 0.3 eV": 0.33, "0 to 1.5 eV": 0.4}, "shares_at_the_fermi_level_percent": {"Ga 4p": 51, "Ga 4s": 18, "the rest": 30}, "states_at_the_fermi_level_per_eV_per_atom_of_its_element": {"Ga 4s": 0.13, "Ga 4p": 0.35}}, "ground_state": {"method": "r²SCAN", "program": "our DFT code", "energy_above_hull_meV_per_atom": 85, "magnetic_order": "none"}, "notes_on_the_results": {"notes": ["Within 1.5 eV of the Fermi level the density of states, per eV and atom and averaged over about 0.1 eV, is highest (0.48) at +0.55 eV. Within 1.5 eV of the Fermi level it is lowest (0.19) at −0.45 eV."]}, "run_times": {"this_property": ["Our DFT code, r²SCAN single point with density of states (29 atoms, 5×5×5 k-mesh, 9×9×9 k-mesh for the density of states): 94 s on 16 vCPUs (Intel Xeon)."]}}